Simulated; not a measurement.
{"formula": "PrPoCl", "space_group": "P4/nmm", "property": "band gap", "method": {"name": "HSE06, without phonons or spin–orbit coupling", "program": "our DFT code", "known_error": "We have no test on a narrow gap among heavy atoms with 4f electrons in the core, and in our tests on 56 compounds of Tl, Pb or Bi, HSE06 without spin–orbit coupling missed the measured gap by 0.5 eV on average, and was usually too wide."}, "notes": ["Spin–orbit coupling, which is left out, may narrow or close this gap.", "In our tests on 27 insulators with polonium, it took 0.7 eV off the gap in the median, and up to 1.5.", "Real 4f levels can lie within the gap, and absorb light below it.", "The gap with spin–orbit coupling isn't calculated, since our PAW files with 4f electrons in the core are only scalar-relativistic.", "The remaining notes are on the crystal's structure and ground state.", "Nearly all the compounds of Po from which the hull is built are copies of like elements' compounds, so a missing competing phase is likelier than usual.", "Pr is calculated as trivalent, with its 4f electrons held in the core, so their moment and levels are left out. Its PAW file is pslibrary's, regenerated with an added f projector that was set by agreement with VASP."], "caution": "The crystal's structure or ground state is in some doubt; see the notes after the results.", "values": {"band_gap_eV": 0.75, "gap_type": "direct", "valence_top_at": "Γ", "conduction_bottom_at": "Γ", "least_direct_gap_eV": 0.75, "band_gap_with_spin_orbit_eV": null}, "structure": {"origin_choice": 2, "cell": {"a": 4.537, "c": 8.402}, "sites": [["Pr", "2c", 0.25, 0.25, 0.2324], ["Po", "2c", 0.25, 0.25, 0.6342], ["Cl", "2a", 0.75, 0.25, 0]], "relaxed_in": "r²SCAN+rVV10", "starting_structure": "a guess, made by putting other elements into another crystal's structure, with its cell estimated from like compounds, by learned potentials and a fit to DFT's volumes"}, "ground_state": {"method": "r²SCAN+rVV10", "program": "our DFT code", "energy_above_hull_meV_per_atom": 0, "band_gap_eV": 0.53, "magnetic_order_without_4f_moments": "none"}, "notes_on_the_results": {"notes": ["The remaining notes are on the crystal's structure and ground state.", "A further run in VASP shows that spin–orbit coupling may open, close or invert a gap in the ground state."]}, "run_times": {"this_property": ["Our DFT code, HSE06 single point with band energies (6 atoms, 108 k-points, bands at 2 k-points): 82 s on 16 vCPUs (Intel Xeon)."]}}